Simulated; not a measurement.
{"reaction": "MoCl5 + BH3 → MoHCl4 + BH2Cl", "what": "Exchange of ligands in the gas: Cl on Mo changes places with H on the B of BH3.", "about": "One reaction of two uncharged molecules in the gas. The first is a precursor for atomic layer or chemical vapour deposition, a fragment of one or the product of its earlier exchanges, and the other a co-reactant, etchant, by-product or radical that it may meet. Such reactions run where doses overlap, and are only analogues of those on a surface. The reaction was listed by rule, so the same pair may react faster in another way, and its molecules may never have been made. Each is taken as a monomer, though some, such as BH3 and many of Al's, dimerise. Formulas show which atoms are joined, and no multiple bonds.", "method": {"program": "PySCF 2.15.1, in Gaussian basis sets with density fitting. Elements beyond Kr have scalar-relativistic core potentials, and lighter ones no relativity.", "search": "The learned potential OrbMol-v2 searched each molecule's shapes, conformers and spins. It sought the path from random guesses with the bonds half made, and by drawing the free molecules together, and followed each saddle down on both sides. Isomers of one complex are taken to interconvert freely.", "structures": "The lowest few forms of each molecule and the lowest path's saddles were relaxed in ωB97X-D3(BJ), in def2-TZVP with def2-SVP on C and H. So were that path's intermediates, and the reactants' complex and the deepest one where the potential binds them by over 34 kJ/mol, in one whole spin. That functional also gave the harmonic vibrations (by finite differences), the dipoles, the Mayer bond orders and the Hirshfeld charges, whose free atoms are spherical, spin-restricted Hartree–Fock ones. A structure that is marked as repeated is ωB97X-V's instead, as are its vibrations.", "energies": "Single points on those structures in def2-TZVPD, with no counterpoise correction. ωB97M-V is the main method, and each molecule has the spin that is lowest in it. Open shells are unrestricted, and so is a singlet saddle, pair's complex or molecule with a partly filled d shell, where ωB97X-D3(BJ) finds that lower. Those states were tested for stability only in that functional, from which the others start. The d⁰ molecules of Cr, Ru and Os were tested too, unless a doubt says otherwise, but are taken as open shells only where all four functionals prefer that by 8 kJ/mol or more, since exact exchange favours it. Other singlet molecules are restricted and untested. r²SCAN has no exact exchange, and usually puts barriers too low. Spin–orbit coupling is left out, but for the levels of free O, OH and halogen atoms, which are from separate first-order PBE0 runs in our DFT code.", "CCSD(T)": "On restricted Hartree–Fock orbitals with a frozen core, in def2-TZVPP, plus MP2's change on going to def2-QZVPP. It isn't extrapolated to a complete basis. Transition metals' outer s and p shells, and the d shells of Ga to Br and In to I, are correlated in these valence bases with no counterpoise correction, which overbinds their saddles and complexes (by up to 26 kJ/mol, or 39%, in a few tests in MP2).", "thermal_terms": "Ideal gases at 1 bar, of rigid rotors with unscaled harmonic vibrations, each in one conformer. The entropy of modes under about 100 cm⁻¹ is damped by Grimme's formula. All the methods share these terms.", "rates": "Transition-state theory from the free reactants over each saddle, with Eckart's tunnelling. That is in series with their meeting, as hard spheres 5 Å across, and with the products' parting, by detailed balance with such a meeting (or for a single product, with its falling apart at kT/h). They're forward rates, in the limit of high pressure, with any complex in a steady state. An error of 10 kJ/mol changes one eightfold at 300 °C. The shared entropies' error can be tenfold too, and isn't in the spread."}, "known_errors": ["Against measurements on small molecules, ωB97M-V missed three of our five marks. Its reaction enthalpies are off by 7 kJ/mol on average (8%) in 27 cases with no transition metal, which passed, and by 20 (24%) in 14 with one, which missed. Its 16 rates of abstraction are off threefold on average, which passed. Its 12 other rates are off twentyfold, and their changes between like cases by 106%, which missed. The worst are its only two of transition metals: Ti(NMe2)4 with NH3 is ten million times too slow, for no known reason, and Fe(CO)4 with H2, which changes spin, 20,000 times too fast. Its 20 activation energies are off by 7 kJ/mol (42%), which missed. In that order CCSD(T), which lacks that Ti case, is off by 6%, 16%, elevenfold, eightfold and 21%. Four more cases have no calculated rate. Nearly all the rates are of silanes and germanes, and none is of Mo, W, Ru, Rh or Ir, nor of an exchange between centres, a silylation, an addition to an oxo or a transfer of O.", "In 47 random cases with a rate, most of them small, a separate search from other random starts gave one over ten times higher in 1 (2%), by 300,000 times, and over ten times lower in 2.", "DFT refines only the potential's lowest saddle for a stage, unless that fails. "], "molecules": {"MoCl5": {"spin": "doublet", "reacting_bonds": ["Mo–Cl 2.28 Å, order 1.13"], "charges_e": ["Mo +0.65"], "dipole_D": 1.23, "symmetry_number": 2}, "BH3": {"spin": "singlet", "reacting_bonds": ["B–H 1.20 Å, order 0.98"], "charges_e": ["B +0.18"], "dipole_D": 0.0, "symmetry_number": 6}, "MoHCl4": {"spin": "doublet", "reacting_bonds": ["Mo–H 1.64 Å, order 0.92"], "charges_e": ["Mo +0.61"], "dipole_D": 0.03, "symmetry_number": 2}, "BH2Cl": {"spin": "singlet", "reacting_bonds": ["B–Cl 1.74 Å, order 1.32"], "charges_e": ["B +0.17"], "dipole_D": 0.64, "symmetry_number": 2}}, "reaction_enthalpy_at_298_K_kJ_mol": {"ωB97M-V": -53.0, "PW6B95-D3(BJ)": -41.0, "PBE0-D3(BJ)": -45.0, "r²SCAN-D4": -32.8, "CCSD(T)": -42.0, "range": "20.2 kJ/mol, 47% of their mean size", "signs": "agree"}, "of_which_zero_point_kJ_mol": 3.6, "reaction_entropy_at_298_K_J_mol_K": 27.7, "ωB97M-V_reaction_free_energy_at_1_bar_kJ_mol": {"100 °C": -63.2, "200 °C": -65.5, "300 °C": -67.7, "400 °C": -69.9}, "paths": [{"whole_spin": "doublet", "tries": 192, "path": "The lowest found. A lower one may exist.", "stages": [{"no_barrier": "On the potential the free reactants can fall together into an intermediate with both the old and the new bonds with no barrier. ωB97X-D3(BJ) single points at 21 places on that approach, from +3 to -98 kJ/mol over those molecules in their lowest spins, show none over 4 kJ/mol, though one between two of them wouldn't show, and that functional and basis tend to bind more than ωB97M-V does."}, {"saddle_between": "an intermediate with both the old and the new bonds and the products' complex, by descents in DFT", "imaginary_mode_cm-1": "144i", "enthalpy_over_the_free_reactants_at_298_K_kJ_mol": {"ωB97M-V": -54.3, "PW6B95-D3(BJ)": -44.3, "PBE0-D3(BJ)": -47.6, "r²SCAN-D4": -34.1, "CCSD(T)": -44.6, "range": "20.2 kJ/mol, 45% of their mean size", "signs": "agree"}, "of_which_zero_point_kJ_mol": 8.5, "entropy_at_298_K_J_mol_K": -131.7, "parting": ["Mo–Cl 2.90 Å, order 0.28", "B–H 2.26 Å, order 0.04"], "forming": ["Mo–H 1.64 Å, order 0.88", "B–Cl 1.77 Å, order 1.13"], "charge_on_the_first_reactants_atoms_e": -0.04, "spin_on_them": 1.02, "structure_Å": "Mo 0.00 0.00 0.00; Cl 0.23 2.87 -0.33; Cl -1.38 0.06 -1.82; Cl 2.05 0.33 -0.80; Cl -0.21 -2.19 0.23; Cl 0.17 0.36 2.23; B -1.53 3.04 -0.35; H -2.10 2.97 0.69; H -1.28 0.93 0.43; H -2.04 3.27 -1.40"}], "lowest_complexes_found": [{"what": "an intermediate with both the old and the new bonds", "enthalpy_over_the_free_reactants_at_298_K_kJ_mol": {"ωB97M-V": -83.9, "PW6B95-D3(BJ)": -91.2, "PBE0-D3(BJ)": -96.9, "r²SCAN-D4": -88.3, "range": "13.0 kJ/mol, 14% of their mean size", "signs": "agree"}, "entropy_at_298_K_J_mol_K": -155.4, "parting": ["Mo–Cl 2.52 Å, order 0.55", "B–H 1.34 Å, order 0.43"], "forming": ["Mo–H 1.80 Å, order 0.50", "B–Cl 1.86 Å, order 0.84"], "other_bonds_between_the_two": ["Mo–B 2.69 Å, order 0.21"], "charge_on_the_first_reactants_atoms_e": 0.16, "spin_on_them": 1.01}]}], "rates": {"°C": [100, 200, 300, 400], "log10_rate_constant_cm3_per_molecule_and_s": {"ωB97M-V": [-9.2, -9.2, -9.2, -9.3], "PW6B95-D3(BJ)": [-9.2, -9.2, -9.5, -9.8], "PBE0-D3(BJ)": [-9.2, -9.2, -9.3, -9.6], "r²SCAN-D4": [-9.3, -9.7, -10.2, -10.5], "CCSD(T)": [-9.2, -9.2, -9.4, -9.8], "range": [0.1, 0.5, 1.0, 1.2]}, "ωB97M-V_log10_chance_per_collision": [0.0, 0.0, -0.1, -0.2], "ωB97M-V_limited_at_300_°C_by": "the reactants' meeting, so this is only a ceiling, and the need to line up can make the real rate far lower", "ωB97M-V_tunnelling_factor_at_the_highest_saddle": [1.0, 1.0, 1.0, 1.0]}, "doubts": ["Some of these results are doubtful; see the notes after them."], "notes_on_the_results": {"doubts": ["Its highest saddle lies below the free reactants in electronic energy, where transition-state theory overstates the rate."]}, "run_times": ["search over shapes, conformers and spins, with the learned potential OrbMol-v2, 4 runs (4 to 6 atoms): 12 to 19 s each on 4 vCPUs (AMD EPYC, Intel Xeon).", "ωB97X-D3(BJ) relaxations and vibrations, and single points in four functionals, in PySCF, 2 runs (6 atoms): 811 to 1,621 s each on 16 vCPUs (AMD EPYC).", "ωB97X-D3(BJ) relaxations and vibrations, and single points in four functionals, in PySCF, 2 runs (4 atoms): 14 to 18 s each on 4 vCPUs (AMD EPYC).", "search for a reaction's path, with the learned potential OrbMol-v2, 2 runs (10 atoms): 173 to 289 s each on 16 vCPUs (AMD EPYC, Intel Xeon).", "ωB97X-D3(BJ) single points along a path, in PySCF (10 atoms): 2,405 s on 8 vCPUs (AMD EPYC).", "ωB97X-D3(BJ) saddle search and vibrations, and single points in four functionals, in PySCF (10 atoms): 3,788 s on 8 vCPUs (Intel Xeon).", "ωB97X-D3(BJ) relaxation of a complex, its vibrations, and single points in four functionals, in PySCF, 3 runs (10 atoms): 2,391 to 2,972 s each on 8 vCPUs (AMD EPYC).", "ωB97X-V relaxation of a complex, its vibrations, and single points in four functionals, in PySCF (10 atoms): 1,103 s on 32 vCPUs (AMD EPYC).", "CCSD(T) in a triple-zeta basis, and MP2 in that and a quadruple-zeta one, in PySCF (10 atoms): 8,692 s on 32 vCPUs (Intel Xeon).", "CCSD(T) in a triple-zeta basis, and MP2 in that and a quadruple-zeta one, in PySCF, 2 runs (6 atoms): 1,806 to 2,445 s each on 16 vCPUs (AMD EPYC).", "CCSD(T) in a triple-zeta basis, and MP2 in that and a quadruple-zeta one, in PySCF, 2 runs (4 atoms): 5 to 42 s each on 4 vCPUs (AMD EPYC)."]}